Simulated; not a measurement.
{"material": "P4₂/mnm TiO₂(110) on P-4m2 InGaSb₂(100) [zincblende (110)]", "family": "junctions of semiconductors and insulators", "design": {"substrate": "InGaSb2", "film": "TiO2", "fit": 1}, "method": "One abrupt interface between two stoichiometric slabs in vacuum, at 0 K, with the film strained to the substrate. Indices are on the axes of each space group's standard setting. Each crystal was relaxed beforehand in r²SCAN+rVV10 in VASP. The learned potential PET-MAD ranked its faces and endings, and with D3 chose the arrangement, and but for magnetic metals and some other magnets set the film's thinning and inner displacements and each slab's far face, which DFT holds as they are. r²SCAN+rVV10 in our DFT code (PAW, 480 eV, dipole correction) relaxed up to 6 Å on each side of the interface, and the same atoms of each slab alone, for up to three pairs of endings. The values are those of the pair with the highest work of separation less the cost of its two cuts, which is the potential's less what the bare slabs gain in DFT. Band edges are those of the unstrained bulk crystals in HSE06, plus any spin–orbit shift from r²SCAN in VASP, lined up by the atoms' potentials in each slab's middle, and followed to the interface along any field there.", "check_against_measurements": {"summary": "The valence offsets were compared with published measurements on 103 pairs, whatever face was measured, and the conduction offsets on 40, many of them derived from measured gaps. They were 0.91 and 0.93 eV off (root mean square). Half of the valence offsets were within 0.38 eV, but 19 missed by over 1 eV, and the worst by 3.9 eV. Sorted afterwards, those with a face that is said to be made neutral by a partly filled plane, or with a warning of a field, did no better than predicting no change, and those with a gap of over 6 eV were about 1.2 eV off. The work and the dipole are unchecked. About a fifth of the library was added after this comparison: most of its magnets, ordered alloys and semimetals, every crystal of over 24 atoms, and those with Pr, Nd or a noble gas.", "properties": {"valence offset": {"bar": "missed, with a mean error in a change of 0.92 eV, against a bar of 0.35 and 1.76 for predicting no change", "least_change_taken_as_resolved": "0.95 eV"}, "conduction offset": {"bar": "missed, with a mean error in a change of 0.70 eV, against a bar of 0.35 and 1.42 for predicting no change", "least_change_taken_as_resolved": "0.95 eV"}}}, "warnings": ["Under this face, InGaSb₂'s ordered cell has planes with unlike shares of In and Ga, where a random alloy's are alike. So its bare levels and the values belong to this ordering and ending, and needn't be the alloy's.", "InGaSb₂ is a small ordered cell, which stands for a crystal whose mixed atoms are usually disordered. Its gap and band edges may differ from a random one's by a few tenths of an eV.", "Nothing tests how far the two crystals would react in time, or whether this interface could be grown. Other faces, endings or oxygen contents can give very different values."], "caution": "Some of these results are doubtful; see the notes after them.", "substrate": {"formula": "InGaSb2", "space_group": "P-4m2", "lattice_lengths_A": [4.445, 4.445, 6.388], "face": "(100)", "cells_in_the_ending": 1, "outer_planes_before_relaxing": "InSb, GaSb at 2.2 Å", "on_the_relaxed_bare_face": "each element's outermost atom lies at a depth of 0.0 Å for Sb, 0.7 Å for In and 2.4 Å for Ga", "hse06_gap_eV": 0.11, "r2scan_rvv10_gap_without_spin_orbit_coupling_eV": 0.06, "spin_orbit_coupling_included": true, "bare_ionisation_energy_eV": 4.44, "bare_electron_affinity_eV": 4.33}, "film": {"formula": "TiO2", "space_group": "P4_2/mnm", "lattice_lengths_A": [4.587, 4.587, 2.957], "face": "(110)", "cells_in_the_ending": 1, "outer_planes_before_relaxing": "O, Ti₂O₂ at 1.3 Å, O at 2.5 Å", "on_the_relaxed_bare_face": "each element's outermost atom lies at a depth of 0.0 Å for O and 1.1 Å for Ti", "note": "The lattice lengths are the unstrained crystal's, and the bare levels the strained film's.", "hse06_gap_eV": 3.37, "r2scan_rvv10_gap_without_spin_orbit_coupling_eV": 2.21, "spin_orbit_coupling_included": false, "bare_ionisation_energy_eV": 8.09, "bare_electron_affinity_eV": 4.71}, "fit": "3 cells of TiO₂(110) on 2 of InGaSb₂(100), with [1-10] along [001], in 56.8 Å² and 148 atoms; the film is strained by +0.2% and −1.5% in the plane and +0.1% along its normal", "values": {"valence_offset_eV": -3.19, "conduction_offset_eV": 0.08, "work_of_separation_J_per_m2": 0.72, "shortest_distance_across_A": 2.25, "interface_dipole_eV": 0.46, "alignment": "between types I and II, as the two conduction edges are nearly level"}, "standard_errors": {"valence_offset_eV": 0.2, "conduction_offset_eV": 0.2, "interface_dipole_eV": 0.2}, "definitions": {"valence_offset_eV": "The film's valence edge less the substrate's.", "conduction_offset_eV": "The film's conduction edge less the substrate's.", "work_of_separation_J_per_m2": "The energy to part the interface into two relaxed slabs, with the film still strained.", "shortest_distance_across_A": "The shortest distance between an atom of the substrate and one of the film.", "interface_dipole_eV": "How far joining raises the film's levels against the substrate's, from where a common vacuum level puts them.", "standard_errors": "Rough allowances for tied endings, a field in a slab, charge in r²SCAN's bands or a semimetal's gap on the k-mesh. They aren't statistical, and leave out the method's own error."}, "search": ["the learned potential PET-MAD, with D3's dispersion, relaxed 32 placings of 2 pairs of endings, and has a work of separation of 0.88 J/m² for this one", "InGaSb₂ ends, before relaxing and in one cell of its face, in InSb, GaSb at 2.2 Å", "TiO₂ ends, before relaxing and in one cell of its face, in O, Ti₂O₂ at 1.3 Å, O at 2.5 Å", "InGaSb₂'s indices are on its ordered cell's axes, and its (100) is the (110) face of its parent zincblende"], "other_endings": ["in the same DFT with InGaSb₂ ending in GaSb, InSb at 2.2 Å, which ranks 0.06 J/m² behind: valence offset −3.21 eV, conduction offset +0.05 eV, dipole +0.29 eV and work of separation 0.66 J/m², with a bare ionisation energy of 4.59 eV for InGaSb₂ and O–Ga nearest across (its joined cell's furthest atom, of Sb, moved 0.31 Å; less sure, for a field in a slab and charge in r²SCAN's own bands)"], "bonding": "shortest distance across 2.25 Å (O–In, the film's atom first); contacts within 1.17 times their covalent radii and 0.7 Å of both atoms' shortest: O–In 3.5 per nm² at 2.25–2.26 Å, Ti–Sb 3.5 per nm² at 2.97–3.49 Å", "structure": {"cell_A": [[0.0, 6.388, 0.0], [-8.889, 0.0, 0.0], [0.0, 0.0, 56.0]], "symbols": "Ga Sb In Sb Ga Sb In Sb Ga Sb In Sb Ga Sb In Sb Ga Sb In Sb Ga Sb In Sb Ga Sb In Sb Ga Sb In Sb Ga Sb In Sb Ga Sb In Sb O Ti Ti O O O O Ti Ti O O O O Ti Ti O O O O Ti Ti O O O O Ti Ti O O O O Ti Ti O O O O Ti Ti O O O O Ti Ti O O O O Ti Ti O O O O Ti Ti O O O O Ti Ti O O O O Ti Ti O O O O Ti Ti O O O O Ti Ti O O O O Ti Ti O O O O Ti Ti O O O O Ti Ti O O O O Ti Ti O O O", "substrate_atoms": 40, "positions_from_the_learned_potential_A": [[-2.23, 2.76, 8.45], [-4.45, 1.56, 7.59], [-4.44, 0.08, 10.02], [-2.22, 4.74, 10.18], [-2.22, 3.19, 12.35], [-4.44, 1.71, 12.35], [-4.44, 0.0, 14.57], [-2.22, 4.68, 14.57], [-2.22, 3.19, 16.8], [-4.44, 1.71, 16.8], [-4.44, 0.0, 19.02], [-2.22, 4.68, 19.02], [-2.22, 3.19, 21.24], [-4.44, 1.71, 21.24], [-4.5, 0.01, 23.49], [-2.22, 4.74, 23.39], [-2.22, 3.25, 25.58], [-4.44, 1.76, 25.67], [-4.25, 6.26, 27.76], [-2.23, 4.33, 27.94], [-6.67, 2.76, 8.45], [-0.0, 1.56, 7.59], [-8.89, 0.08, 10.02], [-6.67, 4.74, 10.18], [-6.67, 3.19, 12.35], [0.0, 1.71, 12.35], [0.0, 0.0, 14.57], [-6.67, 4.68, 14.57], [-6.67, 3.19, 16.8], [0.0, 1.71, 16.8], [0.0, 0.0, 19.02], [-6.67, 4.68, 19.02], [-6.67, 3.19, 21.24], [0.0, 1.71, 21.24], [-8.84, 0.02, 23.5], [-6.67, 4.62, 23.48], [-6.66, 3.26, 25.83], [-0.01, 1.76, 25.68], [-0.21, 6.25, 27.75], [-6.67, 4.79, 27.95], [-0.71, 4.2, 48.41], [-0.72, 1.01, 46.93], [-2.18, 4.21, 47.35], [-2.19, 6.2, 47.27], [-2.19, 2.21, 47.26], [-0.72, 4.21, 45.86], [-0.72, 1.01, 45.14], [-0.72, 4.2, 44.02], [-2.2, 1.01, 43.77], [-2.2, 2.92, 43.9], [-2.2, 5.48, 43.9], [-0.72, 1.01, 42.6], [-0.72, 4.2, 41.9], [-0.72, 1.01, 40.63], [-2.2, 4.2, 40.63], [-2.2, 6.15, 40.63], [-2.2, 2.26, 40.63], [-0.72, 4.2, 39.35], [-0.72, 1.01, 38.66], [-0.72, 4.2, 37.38], [-2.2, 1.01, 37.38], [-2.2, 2.95, 37.38], [-2.2, 5.45, 37.38], [-0.72, 1.01, 36.11], [-0.72, 4.2, 35.41], [-0.73, 1.0, 34.07], [-2.2, 4.18, 34.28], [-2.2, 6.13, 34.12], [-2.2, 2.27, 34.13], [-0.72, 4.19, 32.89], [-0.73, 1.02, 32.16], [-0.73, 4.2, 31.1], [-2.25, 1.02, 30.77], [-2.2, 2.97, 30.83], [-2.2, 5.43, 30.84], [-0.71, 0.96, 29.58], [-3.67, 4.2, 48.41], [-3.68, 1.01, 46.93], [-5.15, 4.21, 47.35], [-5.16, 6.2, 47.27], [-5.16, 2.21, 47.26], [-3.68, 4.21, 45.86], [-3.68, 1.01, 45.14], [-3.68, 4.2, 44.02], [-5.17, 1.01, 43.77], [-5.16, 2.92, 43.9], [-5.16, 5.48, 43.9], [-3.68, 1.01, 42.6], [-3.68, 4.2, 41.9], [-3.68, 1.01, 40.63], [-5.16, 4.2, 40.63], [-5.16, 6.15, 40.63], [-5.16, 2.26, 40.63], [-3.68, 4.2, 39.35], [-3.68, 1.01, 38.66], [-3.68, 4.2, 37.38], [-5.16, 1.01, 37.38], [-5.16, 2.95, 37.38], [-5.16, 5.45, 37.38], [-3.68, 1.01, 36.11], [-3.68, 4.2, 35.41], [-3.68, 1.0, 34.09], [-5.19, 4.2, 34.2], [-5.16, 6.13, 34.12], [-5.16, 2.27, 34.13], [-3.68, 4.19, 32.89], [-3.66, 1.02, 32.15], [-3.68, 4.21, 31.09], [-5.24, 1.04, 30.83], [-5.15, 3.0, 30.76], [-5.14, 5.44, 30.83], [-3.71, 0.97, 29.58], [-6.63, 4.2, 48.41], [-6.64, 1.01, 46.93], [-8.11, 4.21, 47.35], [-8.12, 6.2, 47.27], [-8.12, 2.21, 47.26], [-6.65, 4.21, 45.86], [-6.65, 1.01, 45.14], [-6.64, 4.2, 44.02], [-8.13, 1.01, 43.77], [-8.13, 2.92, 43.9], [-8.13, 5.48, 43.9], [-6.65, 1.01, 42.6], [-6.65, 4.2, 41.9], [-6.65, 1.01, 40.63], [-8.13, 4.2, 40.63], [-8.13, 6.15, 40.63], [-8.13, 2.26, 40.63], [-6.65, 4.2, 39.35], [-6.65, 1.01, 38.66], [-6.65, 4.2, 37.38], [-8.13, 1.01, 37.38], [-8.13, 2.95, 37.38], [-8.13, 5.45, 37.38], [-6.65, 1.01, 36.11], [-6.65, 4.2, 35.41], [-6.65, 1.01, 34.14], [-8.11, 4.2, 34.21], [-8.13, 6.13, 34.12], [-8.13, 2.27, 34.13], [-6.64, 4.2, 32.85], [-6.65, 1.03, 32.18], [-6.65, 4.21, 30.97], [-8.13, 1.03, 30.81], [-8.15, 3.0, 30.76], [-8.15, 5.43, 30.83], [-6.66, 1.01, 29.67]], "relaxed_positions_A": [[-2.23, 2.76, 8.45], [-4.45, 1.56, 7.59], [-4.44, 0.08, 10.02], [-2.22, 4.74, 10.18], [-2.22, 3.19, 12.35], [-4.44, 1.71, 12.35], [-4.44, 0.0, 14.57], [-2.22, 4.68, 14.57], [-2.22, 3.19, 16.8], [-4.44, 1.71, 16.8], [-4.44, 0.0, 19.02], [-2.22, 4.68, 19.02], [-2.22, 3.19, 21.24], [-4.44, 1.71, 21.24], [-4.49, 0.01, 23.48], [-2.22, 4.75, 23.39], [-2.22, 3.24, 25.56], [-4.43, 1.76, 25.68], [-4.26, 6.25, 27.72], [-2.23, 4.36, 27.92], [-6.67, 2.76, 8.45], [-0.0, 1.56, 7.59], [-8.89, 0.08, 10.02], [-6.67, 4.74, 10.18], [-6.67, 3.19, 12.35], [0.0, 1.71, 12.35], [0.0, 0.0, 14.57], [-6.67, 4.68, 14.57], [-6.67, 3.19, 16.8], [0.0, 1.71, 16.8], [0.0, 0.0, 19.02], [-6.67, 4.68, 19.02], [-6.67, 3.19, 21.24], [0.0, 1.71, 21.24], [-8.85, 0.01, 23.48], [-6.67, 4.64, 23.49], [-6.67, 3.22, 25.79], [-0.02, 1.76, 25.68], [-0.18, 6.24, 27.72], [-6.66, 4.76, 27.95], [-0.71, 4.2, 48.44], [-0.72, 1.01, 46.95], [-2.18, 4.21, 47.38], [-2.2, 6.2, 47.3], [-2.2, 2.21, 47.28], [-0.72, 4.21, 45.89], [-0.72, 1.01, 45.16], [-0.72, 4.2, 44.04], [-2.21, 1.01, 43.8], [-2.2, 2.92, 43.93], [-2.2, 5.48, 43.93], [-0.72, 1.01, 42.63], [-0.72, 4.2, 41.93], [-0.72, 1.01, 40.66], [-2.2, 4.2, 40.66], [-2.2, 6.15, 40.66], [-2.2, 2.26, 40.66], [-0.72, 4.2, 39.38], [-0.72, 1.01, 38.68], [-0.72, 4.2, 37.41], [-2.2, 1.01, 37.41], [-2.2, 2.95, 37.41], [-2.2, 5.46, 37.41], [-0.72, 1.01, 36.13], [-0.72, 4.2, 35.43], [-0.73, 1.01, 34.07], [-2.21, 4.2, 34.3], [-2.2, 6.13, 34.14], [-2.2, 2.28, 34.16], [-0.72, 4.19, 32.9], [-0.72, 1.03, 32.18], [-0.73, 4.21, 31.1], [-2.23, 1.02, 30.76], [-2.2, 2.96, 30.87], [-2.2, 5.44, 30.89], [-0.71, 0.95, 29.61], [-3.67, 4.2, 48.44], [-3.68, 1.01, 46.95], [-5.15, 4.21, 47.38], [-5.16, 6.2, 47.3], [-5.16, 2.21, 47.28], [-3.68, 4.21, 45.89], [-3.68, 1.01, 45.16], [-3.68, 4.2, 44.04], [-5.17, 1.01, 43.8], [-5.17, 2.92, 43.93], [-5.17, 5.48, 43.93], [-3.69, 1.01, 42.63], [-3.69, 4.2, 41.93], [-3.69, 1.01, 40.66], [-5.17, 4.2, 40.66], [-5.17, 6.15, 40.66], [-5.17, 2.26, 40.66], [-3.69, 4.2, 39.38], [-3.69, 1.01, 38.68], [-3.69, 4.2, 37.41], [-5.17, 1.01, 37.41], [-5.17, 2.95, 37.41], [-5.17, 5.46, 37.41], [-3.69, 1.01, 36.13], [-3.69, 4.2, 35.43], [-3.69, 1.01, 34.08], [-5.22, 4.2, 34.17], [-5.17, 6.13, 34.15], [-5.17, 2.27, 34.16], [-3.69, 4.19, 32.9], [-3.68, 1.03, 32.18], [-3.68, 4.21, 31.1], [-5.22, 1.02, 30.84], [-5.14, 2.99, 30.76], [-5.14, 5.43, 30.84], [-3.71, 0.95, 29.61], [-6.64, 4.2, 48.44], [-6.65, 1.01, 46.95], [-8.11, 4.21, 47.38], [-8.12, 6.2, 47.3], [-8.12, 2.21, 47.28], [-6.65, 4.21, 45.89], [-6.65, 1.01, 45.16], [-6.65, 4.2, 44.04], [-8.13, 1.01, 43.8], [-8.13, 2.92, 43.93], [-8.13, 5.48, 43.93], [-6.65, 1.01, 42.63], [-6.65, 4.2, 41.93], [-6.65, 1.01, 40.66], [-8.13, 4.2, 40.66], [-8.13, 6.15, 40.66], [-8.13, 2.26, 40.66], [-6.65, 4.2, 39.38], [-6.65, 1.01, 38.68], [-6.65, 4.2, 37.41], [-8.13, 1.01, 37.41], [-8.13, 2.95, 37.41], [-8.13, 5.46, 37.41], [-6.65, 1.01, 36.13], [-6.65, 4.2, 35.43], [-6.66, 1.01, 34.14], [-8.09, 4.2, 34.18], [-8.13, 6.13, 34.15], [-8.13, 2.27, 34.16], [-6.65, 4.2, 32.86], [-6.65, 1.03, 32.21], [-6.65, 4.19, 30.86], [-8.12, 1.02, 30.82], [-8.15, 2.99, 30.76], [-8.16, 5.43, 30.84], [-6.65, 1.01, 29.7]], "largest_force_eV_per_A": 0.041}, "notes_on_the_results": {"warnings": ["r²SCAN inverts InGaSb₂'s bands, at least with spin–orbit coupling, so its shifts are those of its p and s levels at Γ, which were told apart once beforehand. Its edges are less sure for that.", "The slab of TiO₂ carries a field, by which its levels are put 0.16 eV lower at the interface than in its middle. The values are less sure for that.", "In r²SCAN's narrower gaps the two crystals' bands overlap, so charge that passes between them may make the offsets too small."]}, "run_times": ["structure search with the learned potential PET-MAD and D3 (148 atoms): 301 s on 16 vCPUs (AMD EPYC).", "r²SCAN+rVV10 potentials and edges of a bulk crystal in our DFT code, 2 runs (4 to 6 atoms): 4 s each on 16 vCPUs (AMD EPYC).", "HSE06 band edges of a bulk crystal in our DFT code, 2 runs (4 to 6 atoms): 6 s each on 16 vCPUs (AMD EPYC).", "r²SCAN+rVV10 relaxation of a slab in our DFT code, 5 runs (40 to 148 atoms): 63 to 1,197 s each on 16 vCPUs (Intel Xeon).", "r²SCAN+rVV10 single point of a slab in our DFT code, 5 runs (40 to 148 atoms): 59 to 551 s each on 16 vCPUs (Intel Xeon)."]}